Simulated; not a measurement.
{"material": "Fddd TiSi₂(001) on Pnma Sb₂Se₃(100)", "family": "metals on semiconductors and insulators", "design": {"substrate": "Sb2Se3", "film": "TiSi2", "fit": 1}, "method": "One abrupt interface between two stoichiometric slabs in vacuum, at 0 K, with the film strained to the substrate. Indices are on the axes of each space group's standard setting. Each crystal was relaxed beforehand in r²SCAN+rVV10 in VASP. The learned potential PET-MAD ranked its faces and endings, and with D3 chose the arrangement, and but for magnetic metals and some other magnets set the film's thinning and inner displacements and each slab's far face, which DFT holds as they are. r²SCAN+rVV10 in our DFT code (PAW, 480 eV, dipole correction) relaxed up to 6 Å on each side of the interface, and the same atoms of each slab alone, for up to three pairs of endings. The values are those of the pair with the highest work of separation less the cost of its two cuts, which is the potential's less what the bare slabs gain in DFT. Band edges are those of the unstrained bulk crystals in HSE06, plus any spin–orbit shift from r²SCAN in VASP, lined up by the atoms' potentials in each slab's middle, and followed to the interface along any field there.", "check_against_measurements": {"summary": "The barriers were compared with published measurements on 249 pairs, whatever face was measured and with a pair's two barriers related by its measured gap, and were 0.45 eV off for electrons and 0.53 for holes (root mean square), with the largest misses on wide gaps. Their differences between two substrates under one metal beat predicting none, though for electrons only narrowly without the gaps of over 5 eV, but those between two metals on one substrate didn't: they were 0.44 eV off against 0.38, though 70% of those measured at 0.2 eV or more had the right sign. The works were compared with those of 62 pairs, mostly from liquid drops on ceramics or glass and then raised by 28% (the median by which the solid metals' calculated surface energies exceed their liquids' measured surface tensions), and were 0.76 J/m² too high on average, most of all on nitrides, SiC and diamond, and their differences were worse than predicting none (1.04 against 0.54 J/m²). The dipole is unchecked. Where two metals' barriers were calculated to differ by 0.65 eV or more, the measured difference was typically a third of that, so a ranking of metals is the calculation's, and may not hold in real contacts. The 25 electron barriers that were calculated at 0.6 eV or less, with 1.5 eV or more for holes, were 0.5 eV too low on average. About a fifth of the library was added after this comparison: most of its magnets, ordered alloys and semimetals, every crystal of over 24 atoms, and those with Pr, Nd or a noble gas. Eleven electron barriers with those metals, seven of them Cr's, were then 0.77 eV off, or 0.43 without Cr on BN, which was 2.2 eV too low. Three more were stopped unfinished.", "properties": {"electron barrier": {"bar": "missed, with an error in a change of substrate of 0.63 eV, against a bar of 0.40 and 1.31 for predicting no change", "least_change_taken_as_resolved": "0.65 eV"}, "hole barrier": {"bar": "missed, with an error in a change of substrate of 0.80 eV, against a bar of 0.40 and 1.71 for predicting no change", "least_change_taken_as_resolved": "0.8 eV"}}, "failed": {"a barrier's change between two metals on one substrate": "an error of 0.44 eV, against a bar of 0.40 and 0.38 for predicting no change", "work of separation": "an error in a change of 1.04 J/m², against a bar of 0.45 and 0.54 for predicting no change"}}, "known_limit": "Against measurements of liquid metals on crystals with a gap, this method's works of separation did worse than predicting no change. They are those of ideal, clean faces, and can be many times the measured ones, above all on diamond, SiC and nitrides.", "warnings": ["Nothing tests how far the two crystals would react in time, or whether this interface could be grown. Other faces, endings or oxygen contents can give very different values."], "caution": "Some of these results are doubtful; see the notes after them.", "substrate": {"formula": "Sb2Se3", "space_group": "Pnma", "lattice_lengths_A": [11.993, 3.991, 11.636], "face": "(100)", "cells_in_the_ending": 1, "outer_planes_before_relaxing": "Se, SbSe at 0.9 Å, SbSe at 2.0 Å, SbSe at 3.0 Å", "on_the_relaxed_bare_face": "each element's outermost atom lies at a depth of 0.0 Å for Se and 0.9 Å for Sb", "hse06_gap_eV": 1.34, "r2scan_rvv10_gap_without_spin_orbit_coupling_eV": 1.12, "spin_orbit_coupling_included": true, "bare_ionisation_energy_eV": 5.47, "bare_electron_affinity_eV": 4.13}, "film": {"formula": "TiSi2", "space_group": "Fddd", "lattice_lengths_A": [4.777, 8.226, 8.508], "face": "(001)", "cells_in_the_ending": 1, "outer_planes_before_relaxing": "TiSi₂, TiSi₂ at 2.1 Å", "on_the_relaxed_bare_face": "each element's outermost atom lies at a depth of 0.0 Å for Ti and 0.1 Å for Si", "note": "The lattice lengths are the unstrained crystal's, and the bare levels the strained film's.", "bare_work_function_eV": 3.83}, "fit": "5 cells of TiSi₂(001) on 2 of Sb₂Se₃(100), with [010] along [010], in 92.9 Å² and 170 atoms; the film is strained by −2.6% and −3.0% in the plane and +1.4% along its normal", "values": {"electron_barrier_eV": 0.59, "hole_barrier_eV": 0.75, "work_of_separation_J_per_m2": 1.07, "shortest_distance_across_A": 2.35, "interface_dipole_eV": -0.89}, "standard_errors": {}, "definitions": {"electron_barrier_eV": "The substrate's conduction edge less the Fermi level.", "hole_barrier_eV": "The Fermi level less the substrate's valence edge.", "work_of_separation_J_per_m2": "The energy to part the interface into two relaxed slabs, with the film still strained.", "shortest_distance_across_A": "The shortest distance between an atom of the substrate and one of the film.", "interface_dipole_eV": "How far joining raises the film's levels against the substrate's, from where a common vacuum level puts them."}, "search": ["the learned potential PET-MAD, with D3's dispersion, relaxed 32 placings, and has a work of separation of 1.14 J/m² for this one", "Sb₂Se₃ ends, before relaxing and in one cell of its face, in Se, SbSe at 0.9 Å, SbSe at 2.0 Å, SbSe at 3.0 Å", "TiSi₂ ends, before relaxing and in one cell of its face, in TiSi₂, TiSi₂ at 2.1 Å"], "other_endings": [], "bonding": "shortest distance across 2.35 Å (Si–Se, the film's atom first); contacts within 1.17 times their covalent radii and 0.7 Å of both atoms' shortest: Si–Se 4.3 per nm² at 2.35–2.45 Å, Si–Sb 2.2 per nm² at 2.52–2.53 Å, Ti–Se 6.5 per nm² at 2.54–2.97 Å, Ti–Sb 3.2 per nm² at 2.73–3.08 Å", "structure": {"cell_A": [[-7.983, 0.0, 0.0], [-3.991, -11.636, 0.0], [0.0, 0.0, 50.4]], "symbols": "Se Sb Se Se Sb Sb Se Se Sb Se Se Sb Se Se Sb Sb Se Se Sb Se Se Sb Se Se Sb Sb Se Se Sb Se Se Sb Se Se Sb Sb Se Se Sb Se Se Sb Se Se Sb Sb Se Se Sb Se Se Sb Se Se Sb Sb Se Se Sb Se Se Sb Se Se Sb Sb Se Se Sb Se Se Sb Se Se Sb Sb Se Se Sb Se Ti Si Si Ti Si Si Ti Si Si Ti Si Si Ti Si Si Ti Si Si Ti Si Si Ti Si Si Ti Si Si Ti Si Si Ti Si Si Ti Si Si Ti Si Si Ti Si Si Ti Si Si Ti Si Si Ti Si Si Ti Si Si Ti Si Si Ti Si Si Ti Si Si Ti Si Si Ti Si Si Ti Si Si Ti Si Si Ti Si Si Ti Si Si Ti Si Si Ti Si Si Ti Si Si", "substrate_atoms": 80, "positions_from_the_learned_potential_A": [[-6.99, -9.42, 7.11], [-5.0, -11.11, 7.98], [-5.0, -6.36, 7.92], [-6.99, -1.55, 9.1], [-6.99, -7.59, 9.17], [-4.99, -3.76, 10.09], [-4.99, -10.14, 10.36], [-6.99, -5.22, 11.19], [-6.99, -0.42, 11.43], [-4.99, -2.25, 12.26], [-6.99, -8.07, 13.21], [-4.99, -6.26, 13.99], [-4.99, -11.0, 14.2], [-6.99, -4.33, 15.09], [-6.99, -9.64, 15.37], [-4.99, -2.0, 16.09], [-4.99, -7.3, 16.37], [-6.99, -0.63, 17.26], [-6.99, -5.38, 17.47], [-4.99, -3.57, 18.25], [-6.99, -9.39, 19.21], [-4.99, -11.2, 19.99], [-4.99, -6.45, 20.2], [-6.99, -1.49, 21.09], [-6.99, -7.81, 21.37], [-4.99, -3.82, 22.09], [-4.99, -10.15, 22.37], [-6.99, -5.18, 23.26], [-6.99, -0.44, 23.47], [-4.99, -2.25, 24.25], [-7.28, -7.99, 25.41], [-5.36, -6.26, 25.93], [-5.29, -11.18, 26.52], [-7.01, -4.31, 27.33], [-7.14, -9.53, 27.51], [-5.36, -1.2, 28.52], [-5.05, -7.4, 28.33], [-10.93, -11.31, 29.89], [-7.19, -6.88, 30.53], [-5.29, -3.45, 30.64], [-10.98, -9.42, 7.11], [-8.99, -11.11, 7.98], [-8.99, -6.36, 7.92], [-2.99, -1.55, 9.1], [-3.0, -7.59, 9.17], [-8.99, -3.76, 10.09], [-8.98, -10.14, 10.36], [-3.0, -5.22, 11.19], [-3.0, -0.42, 11.43], [-1.0, -2.25, 12.26], [-2.99, -8.07, 13.21], [-8.98, -6.26, 13.99], [-8.98, -11.0, 14.2], [-2.99, -4.33, 15.09], [-10.98, -9.64, 15.37], [-1.0, -2.0, 16.09], [-8.98, -7.3, 16.37], [-2.99, -0.63, 17.26], [-2.99, -5.38, 17.47], [-8.98, -3.57, 18.25], [-10.98, -9.39, 19.21], [-8.98, -11.2, 19.99], [-8.98, -6.45, 20.2], [-2.99, -1.49, 21.09], [-2.99, -7.81, 21.37], [-8.98, -3.82, 22.09], [-8.98, -10.15, 22.37], [-2.99, -5.18, 23.26], [-2.99, -0.44, 23.47], [-1.0, -2.25, 24.25], [-3.36, -8.14, 25.0], [-9.15, -5.2, 26.34], [-9.03, -11.1, 26.46], [-2.89, -3.4, 27.27], [-3.15, -9.17, 27.28], [-1.25, -1.63, 28.23], [-9.42, -7.11, 28.31], [-3.1, -0.6, 29.91], [-3.23, -6.02, 29.95], [-9.07, -3.4, 30.91], [-5.14, -3.31, 43.29], [-3.85, -0.94, 43.21], [-6.43, -1.03, 43.2], [-3.15, -2.15, 41.09], [-8.44, -11.44, 41.09], [-5.84, -2.16, 41.1], [-5.14, -0.99, 38.96], [-7.84, -0.98, 38.95], [-2.44, -0.99, 38.95], [-7.14, -2.15, 36.81], [-4.43, -2.15, 36.82], [-9.84, -11.46, 36.84], [-5.15, -3.3, 34.69], [-3.83, -1.01, 34.64], [-6.44, -0.94, 34.71], [-11.04, -11.41, 32.42], [-8.38, -11.47, 32.58], [-5.76, -2.02, 32.57], [-9.13, -5.64, 43.29], [-7.84, -3.26, 43.21], [-2.44, -3.36, 43.2], [-7.14, -4.47, 41.09], [-8.44, -2.13, 41.09], [-1.85, -4.49, 41.1], [-1.15, -3.31, 38.96], [-3.85, -3.31, 38.95], [-6.43, -3.32, 38.95], [-3.14, -4.46, 36.82], [-8.42, -4.48, 36.83], [-1.86, -2.14, 36.83], [-9.14, -5.62, 34.7], [-7.85, -3.33, 34.64], [-2.45, -3.26, 34.64], [-3.17, -2.15, 32.3], [-8.19, -1.99, 32.61], [-2.12, -4.64, 32.62], [-9.13, -10.29, 43.29], [-7.84, -7.92, 43.21], [-10.42, -8.01, 43.2], [-7.14, -9.13, 41.09], [-8.44, -6.78, 41.09], [-9.83, -9.14, 41.1], [-9.13, -7.97, 38.96], [-3.85, -7.96, 38.95], [-6.43, -7.97, 38.95], [-3.15, -9.14, 36.84], [-8.43, -9.13, 36.83], [-9.84, -6.8, 36.83], [-9.12, -10.3, 34.72], [-7.83, -7.97, 34.65], [-10.44, -7.97, 34.72], [-3.23, -6.87, 32.55], [-8.67, -6.9, 32.59], [-9.85, -9.08, 32.61], [-5.14, -7.97, 43.29], [-3.85, -5.59, 43.21], [-6.43, -5.69, 43.2], [-3.15, -6.8, 41.09], [-4.45, -4.46, 41.09], [-5.84, -6.82, 41.1], [-5.14, -5.64, 38.96], [-7.84, -5.64, 38.95], [-2.44, -5.64, 38.95], [-7.14, -6.8, 36.81], [-4.44, -6.81, 36.84], [-5.85, -4.47, 36.82], [-5.15, -7.98, 34.71], [-3.85, -5.67, 34.75], [-6.47, -5.62, 34.66], [-7.12, -4.49, 32.44], [-4.53, -4.6, 32.63], [-5.73, -6.75, 32.61], [-1.15, -0.99, 43.29], [-3.85, -10.25, 43.21], [-6.43, -10.34, 43.2], [-11.13, -11.45, 41.09], [-4.45, -9.11, 41.09], [-5.84, -11.47, 41.1], [-5.14, -10.29, 38.96], [-7.84, -10.29, 38.95], [-10.42, -10.3, 38.95], [-7.14, -11.46, 36.81], [-4.44, -11.46, 36.82], [-5.85, -9.14, 36.83], [-1.15, -0.99, 34.69], [-3.84, -10.31, 34.68], [-6.44, -10.28, 34.66], [-7.16, -9.12, 32.44], [-4.44, -9.21, 32.57], [-5.8, -11.39, 32.57]], "relaxed_positions_A": [[-6.99, -9.42, 7.11], [-5.0, -11.11, 7.98], [-5.0, -6.36, 7.92], [-6.99, -1.55, 9.1], [-6.99, -7.59, 9.17], [-4.99, -3.76, 10.09], [-4.99, -10.14, 10.36], [-6.99, -5.22, 11.19], [-6.99, -0.42, 11.43], [-4.99, -2.25, 12.26], [-6.99, -8.07, 13.21], [-4.99, -6.26, 13.99], [-4.99, -11.0, 14.2], [-6.99, -4.33, 15.09], [-6.99, -9.64, 15.37], [-4.99, -2.0, 16.09], [-4.99, -7.3, 16.37], [-6.99, -0.63, 17.26], [-6.99, -5.38, 17.47], [-4.99, -3.57, 18.25], [-6.99, -9.39, 19.21], [-4.99, -11.2, 19.99], [-4.99, -6.45, 20.2], [-6.99, -1.49, 21.09], [-6.99, -7.81, 21.37], [-4.99, -3.82, 22.09], [-4.99, -10.15, 22.37], [-6.99, -5.18, 23.26], [-6.99, -0.44, 23.47], [-4.99, -2.25, 24.25], [-7.32, -7.98, 25.35], [-5.37, -6.28, 25.87], [-5.33, -11.15, 26.46], [-7.02, -4.33, 27.37], [-7.16, -9.5, 27.47], [-5.33, -1.19, 28.43], [-5.09, -7.45, 28.24], [-10.9, -11.34, 29.86], [-7.17, -6.85, 30.52], [-5.21, -3.41, 30.63], [-10.98, -9.42, 7.11], [-8.99, -11.11, 7.98], [-8.99, -6.36, 7.92], [-2.99, -1.55, 9.1], [-3.0, -7.59, 9.17], [-8.99, -3.76, 10.09], [-8.98, -10.14, 10.36], [-3.0, -5.22, 11.19], [-3.0, -0.42, 11.43], [-1.0, -2.25, 12.26], [-2.99, -8.07, 13.21], [-8.98, -6.26, 13.99], [-8.98, -11.0, 14.2], [-2.99, -4.33, 15.09], [-10.98, -9.64, 15.37], [-1.0, -2.0, 16.09], [-8.98, -7.3, 16.37], [-2.99, -0.63, 17.26], [-2.99, -5.38, 17.47], [-8.98, -3.57, 18.25], [-10.98, -9.39, 19.21], [-8.98, -11.2, 19.99], [-8.98, -6.45, 20.2], [-2.99, -1.49, 21.09], [-2.99, -7.81, 21.37], [-8.98, -3.82, 22.09], [-8.98, -10.15, 22.37], [-2.99, -5.18, 23.26], [-2.99, -0.44, 23.47], [-1.0, -2.25, 24.25], [-3.38, -8.15, 24.96], [-9.14, -5.18, 26.31], [-9.05, -11.09, 26.38], [-2.93, -3.47, 27.32], [-3.18, -9.2, 27.25], [-1.28, -1.65, 28.14], [-9.43, -7.16, 28.24], [-3.06, -0.56, 29.84], [-3.18, -6.18, 29.97], [-9.06, -3.38, 30.88], [-5.14, -3.3, 43.35], [-3.85, -0.93, 43.27], [-6.43, -1.02, 43.26], [-3.15, -2.14, 41.15], [-8.44, -11.43, 41.15], [-5.84, -2.15, 41.16], [-5.14, -0.98, 39.02], [-7.84, -0.97, 39.01], [-2.44, -0.98, 39.01], [-7.14, -2.15, 36.86], [-4.44, -2.14, 36.86], [-9.84, -11.46, 36.89], [-5.15, -3.29, 34.7], [-3.84, -1.0, 34.67], [-6.44, -0.94, 34.72], [-11.05, -11.39, 32.39], [-8.39, -11.45, 32.6], [-5.77, -2.03, 32.57], [-9.13, -5.63, 43.35], [-7.84, -3.26, 43.27], [-2.44, -3.35, 43.26], [-7.14, -4.46, 41.15], [-8.44, -2.12, 41.15], [-1.85, -4.48, 41.16], [-1.15, -3.31, 39.02], [-3.85, -3.3, 39.01], [-6.43, -3.31, 39.01], [-3.14, -4.46, 36.87], [-8.42, -4.47, 36.87], [-1.86, -2.14, 36.86], [-9.13, -5.62, 34.7], [-7.84, -3.3, 34.68], [-2.44, -3.29, 34.66], [-3.15, -2.13, 32.34], [-8.21, -1.98, 32.61], [-2.06, -4.64, 32.6], [-9.13, -10.29, 43.35], [-7.84, -7.91, 43.27], [-10.42, -8.01, 43.26], [-7.14, -9.12, 41.15], [-8.44, -6.78, 41.15], [-9.83, -9.14, 41.16], [-9.13, -7.96, 39.02], [-3.85, -7.95, 39.01], [-6.43, -7.96, 39.01], [-3.14, -9.13, 36.89], [-8.42, -9.11, 36.88], [-9.83, -6.78, 36.88], [-9.12, -10.3, 34.77], [-7.82, -7.95, 34.67], [-10.43, -7.98, 34.78], [-3.2, -6.85, 32.62], [-8.65, -6.88, 32.56], [-9.83, -9.06, 32.68], [-5.14, -7.96, 43.35], [-3.85, -5.58, 43.27], [-6.43, -5.68, 43.26], [-3.15, -6.79, 41.15], [-4.45, -4.45, 41.15], [-5.84, -6.81, 41.16], [-5.14, -5.63, 39.02], [-7.84, -5.63, 39.01], [-2.44, -5.64, 39.01], [-7.13, -6.79, 36.86], [-4.44, -6.8, 36.89], [-5.84, -4.46, 36.86], [-5.14, -7.97, 34.74], [-3.84, -5.64, 34.78], [-6.46, -5.63, 34.68], [-7.11, -4.47, 32.47], [-4.49, -4.58, 32.63], [-5.72, -6.74, 32.59], [-1.15, -0.98, 43.35], [-3.85, -10.24, 43.27], [-6.43, -10.33, 43.26], [-11.13, -11.45, 41.15], [-4.45, -9.1, 41.15], [-5.84, -11.46, 41.16], [-5.14, -10.29, 39.02], [-7.84, -10.28, 39.01], [-10.42, -10.29, 39.01], [-7.14, -11.45, 36.85], [-4.43, -11.45, 36.87], [-5.85, -9.13, 36.87], [-1.15, -0.98, 34.71], [-3.82, -10.3, 34.72], [-6.44, -10.29, 34.7], [-7.14, -9.11, 32.47], [-4.41, -9.18, 32.62], [-5.83, -11.39, 32.57]], "largest_force_eV_per_A": 0.03}, "notes_on_the_results": {"warnings": ["The joined cell has rearranged, moving an atom of Sb in Sb₂Se₃ by 1.8 Å, and another search could end elsewhere.", "The crystals have begun to react or mix, and the values include that. These atoms have lost at least half of their shortest bonds to their own crystal, and are bonded to the other: 1 Sb of Sb₂Se₃ (from Se to Si) and 2 Se of Sb₂Se₃ (from Sb to Si)."]}, "run_times": ["structure search with the learned potential PET-MAD and D3 (170 atoms): 529 s on 16 vCPUs (AMD EPYC).", "r²SCAN+rVV10 potentials and edges of a bulk crystal in our DFT code (20 atoms): 27 s on 16 vCPUs (AMD EPYC).", "HSE06 band edges of a bulk crystal in our DFT code (20 atoms): 43 s on 16 vCPUs (AMD EPYC).", "r²SCAN+rVV10 relaxation of a slab in our DFT code, 3 runs (80 to 170 atoms): 125 to 731 s each on 16 vCPUs (AMD EPYC, Intel Xeon).", "r²SCAN+rVV10 single point of a slab in our DFT code, 3 runs (80 to 170 atoms): 59 to 535 s each on 16 vCPUs (AMD EPYC, Intel Xeon)."]}